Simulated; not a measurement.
{"series": "Pairs of P on a site of In with a defect on a site of In in zinc-blende InP, at the charge +1", "what_changes": "the partner", "about": "These values are gathered from the members' own records, and the series may have further members that aren't given here. A pair of members is compared in the methods that have both. The methods disagree on it if two put it in opposite orders, each by more than any stated margin, and it's otherwise too close to tell if one is within that margin. Signs are counted likewise. A percentage is null where the mean size is within the margin. Agreement between methods doesn't show that they're right.", "quantities": [{"quantity": "the relaxation volume with the Fermi level tied to the conduction band's edge, in Å³", "methods_and_checks": ["Plane-wave PAW DFT, from supercells' stresses, with each method on its own lattice. Against measurements, and as a share of their mean size, HSE06 missed the volumes of 12 dopants in Si, Ge, GaAs and diamond by 20% on average, the pressure shifts of 16 levels in Si, Ge, GaAs and InP by 19%, and the traceless dipoles of 6 defects in Si and diamond by 26%, with every clear sign right. Most of those levels' shifts are largely the band's own. No other host was checked, and so no oxide or nitride."], "members": [{"member": "Be on a site of In", "HSE06": -24.9, "DD-r²SCAN": -24.0, "r²SCAN": -24.8}, {"member": "Cd on a site of In", "HSE06": -1.4, "DD-r²SCAN": -1.6, "r²SCAN": -2.0}, {"member": "Mg on a site of In", "HSE06": -3.8, "DD-r²SCAN": -3.6, "r²SCAN": -4.1}, {"member": "Si on a site of In", "HSE06": -11.2, "DD-r²SCAN": -10.8, "r²SCAN": -11.2}, {"member": "Sn on a site of In", "HSE06": 4.0, "DD-r²SCAN": 4.3, "r²SCAN": 4.3}], "agreement": {"margin": 0.7, "all methods": {"on_each_member's_sign": {"agree": 5, "disagree": 0}, "on_each_pair's_order": {"agree": 10, "disagree": 0}}, "DD-r²SCAN against HSE06": {"on_each_member's_sign": {"agree": 5, "disagree": 0}, "on_each_pair's_order": {"agree": 10, "disagree": 0}, "mean_difference": 0.32, "mean_absolute_difference_as_percent_of_the_mean_size": 4.4, "mean_absolute_difference_in_changes_between_members_as_percent_of_their_mean_size": 3.6}, "r²SCAN against HSE06": {"on_each_member's_sign": {"agree": 5, "disagree": 0}, "on_each_pair's_order": {"agree": 10, "disagree": 0}, "mean_difference": -0.1, "mean_absolute_difference_as_percent_of_the_mean_size": 2.9, "mean_absolute_difference_in_changes_between_members_as_percent_of_their_mean_size": 3.3}}}]}